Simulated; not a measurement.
{"series": "Adsorption of Hhfac on Si(111)", "what_changes": "how the surface is ended", "about": "These values are gathered from the members' own records, and the series may have further members that aren't given here. A pair of members is compared in the methods that have both. The methods disagree on it if two put it in opposite orders, each by more than any stated margin, and it's otherwise too close to tell if one is within that margin. Signs are counted likewise. A percentage is null where the mean size is within the margin. Agreement between methods doesn't show that they're right.", "quantities": [{"quantity": "adsorption energy, in eV", "methods_and_checks": ["Plane-wave PAW DFT, with one adsorbate in a periodic slab's cell. A learned potential proposed the poses, r²SCAN+rVV10 relaxed the best, and the other functionals took its lowest structure, which they relaxed again on metals and left as it was elsewhere, so another form may be lower in them. Each value is for the lowest structure found in which the adsorbate stays whole, counted from the clean slab and the free adsorbate, and is negative for binding. A member that reacted in every start, or in effect in its lowest structure, is missing. Reactions weren't searched for and no barrier was calculated, so a member with no remark on a lower product may be only metastable too. Members can also differ in their cell, as each one's coverage shows, and unlike surfaces in their slab's thickness and in how fully they're ended."], "members": [{"member": "Si(111), with one CH₃ on each top Si atom", "note": "0.9 per nm²; no bond to the surface; its class is unchecked against measurements", "r²SCAN+rVV10": -0.5, "rev-vdW-DF2": -0.41, "RPBE-D3": -0.34, "HSE06-D3": -0.38, "ωB97M-V": -0.52}, {"member": "Si(111), with one Cl on each top Si atom", "note": "0.9 per nm²; no bond to the surface; its class is unchecked against measurements", "r²SCAN+rVV10": -0.43, "rev-vdW-DF2": -0.36, "RPBE-D3": -0.29, "HSE06-D3": -0.36, "ωB97M-V": -0.45}, {"member": "Si(111), with one H on each top Si atom", "note": "0.9 per nm²; no bond to the surface; the search also met a lower product of a reaction, at -1.61 eV in r²SCAN+rVV10; its class is unchecked against measurements", "r²SCAN+rVV10": -0.38, "rev-vdW-DF2": -0.35, "RPBE-D3": -0.29, "HSE06-D3": -0.39, "ωB97M-V": -0.43}], "agreement": {"margin": 0.05, "all methods": {"on_each_member's_sign": {"agree": 3, "disagree": 0}, "on_each_pair's_order": {"agree": 0, "disagree": 0, "too_close_to_tell": 3}}, "rev-vdW-DF2 against r²SCAN+rVV10": {"on_each_member's_sign": {"agree": 3, "disagree": 0}, "on_each_pair's_order": {"agree": 1, "disagree": 0, "too_close_to_tell": 2}, "mean_difference": 0.0633, "mean_absolute_difference_as_percent_of_the_mean_size": 14.5, "mean_absolute_difference_in_changes_between_members_as_percent_of_their_mean_size": 50.0}, "RPBE-D3 against r²SCAN+rVV10": {"on_each_member's_sign": {"agree": 3, "disagree": 0}, "on_each_pair's_order": {"agree": 0, "disagree": 0, "too_close_to_tell": 3}, "mean_difference": 0.13, "mean_absolute_difference_as_percent_of_the_mean_size": 29.8, "mean_absolute_difference_in_changes_between_members_as_percent_of_their_mean_size": 58.3}, "HSE06-D3 against r²SCAN+rVV10": {"on_each_member's_sign": {"agree": 3, "disagree": 0}, "on_each_pair's_order": {"agree": 0, "disagree": 0, "too_close_to_tell": 3}, "mean_difference": 0.06, "mean_absolute_difference_as_percent_of_the_mean_size": 15.3, "mean_absolute_difference_in_changes_between_members_as_percent_of_their_mean_size": 108.3}, "ωB97M-V against r²SCAN+rVV10": {"on_each_member's_sign": {"agree": 3, "disagree": 0}, "on_each_pair's_order": {"agree": 2, "disagree": 0, "too_close_to_tell": 1}, "mean_difference": -0.03, "mean_absolute_difference_as_percent_of_the_mean_size": 6.9, "mean_absolute_difference_in_changes_between_members_as_percent_of_their_mean_size": 25.0}}}]}